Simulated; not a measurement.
{"formula": "La2GeAt2", "space_group": "P-3m1", "property": "effective masses", "method": {"name": "r²SCAN+rVV10 without spin–orbit coupling or phonons, as the bare bands' conductivity masses, averaged over each edge's carriers at 300 K", "program": "The DFT code and BoltzTraP2 26.3.1"}, "notes": ["A carrier's mass is the harmonic mean over directions.", "The distance to the next band is the least at one k-point, among the states within 0.1 eV of the edge.", "Spin–orbit coupling on its heavy atoms can change the masses markedly.", "Spin–orbit coupling splits a degenerate valence top, and can make the holes' density-of-states mass lighter.", "The remaining notes are on the crystal's structure and ground state.", "Nearly all the compounds of At from which the hull is built are copies of like elements' compounds, so a missing competing phase is likelier than usual.", "Spin–orbit coupling, left out unless a result names it, is strong in At. In our r²SCAN tests it raised four astatides' formation energies by 0.2 eV per At atom, lowered KAtF₄'s by as much, and narrowed the astatides' gaps by up to 0.9 eV.", "The ground state's two gaps alone don't show whether spin–orbit coupling has inverted the bands.", "With spin–orbit coupling a gap in r²SCAN+rVV10 is usually too narrow, unless the bands are inverted, so it needn't be nearer the real one than the gap without."], "caution": "Some of these results are doubtful; see the notes after them.", "values": {"electron_mass_mₑ": 0.42, "electron_masses_by_direction_mₑ": {"in the ab plane": 0.31, "along c": 1.4}, "electron_density_of_states_mass_mₑ": 1.3, "effective_density_of_conduction_states_at_300_K_per_cm3": 3.6e+19, "conduction_bottom_at": "M", "distance_to_the_next_conduction_band_eV": 1.63, "hole_mass_mₑ": 1.2, "hole_masses_by_direction_mₑ": {"in the ab plane": 0.82, "along c": 10}, "hole_density_of_states_mass_mₑ": 4.9, "effective_density_of_valence_states_at_300_K_per_cm3": 2.7e+20, "valence_top_at": "Γ", "distance_to_the_next_valence_band_eV": 0.0}, "structure": {"cell": {"a": 4.492, "c": 11.165}, "sites": [["La", "2d", "1/3", "2/3", 0.1496], ["Ge", "1a", 0, 0, 0], ["At", "2d", "1/3", "2/3", 0.6549]], "relaxed_in": "r²SCAN+rVV10", "starting_structure": "a guess, made by putting other elements into another crystal's structure, with its cell estimated from like compounds, by learned potentials and a fit to DFT's volumes"}, "ground_state": {"method": "r²SCAN+rVV10", "program": "dft", "energy_above_hull_meV_per_atom": 0, "magnetic_order": "none"}, "notes_on_the_results": {"notes": ["Two bands meet at the valence top, to within 5 meV.", "Spin–orbit coupling may invert these bands, which would make these masses false.", "The remaining notes are on the crystal's structure and ground state.", "At its size, the gap in r²SCAN+rVV10 is typically 20 to 40% too narrow, by our tests, and can be under half the real one."], "on_the_method": {"known_error": "Spin–orbit coupling takes much of this crystal's gap, so these masses can be far off, which our tests don't cover."}}, "run_times": {"this_property": ["r²SCAN+rVV10 single point with band energies (5 atoms, 144 k-points, bands at 31 k-points): 12 s on 4 vCPUs (AMD EPYC).", "r²SCAN+rVV10 single point with band energies, 5 runs (5 atoms, 144 k-points): from 8 s (bands at 250 k-points) to 20 s (bands at 258 k-points) on 16 vCPUs, summing to 63 s.", "BoltzTraP2, band interpolation and Boltzmann transport (5 atoms, 4 bands, 691 irreducible k-points): 19 s on 4 vCPUs (AMD EPYC).", "Together these used 19 vCPU-minutes."]}}